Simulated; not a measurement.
{"material": "Cmcm ZrGe₂(010) on Pnnm InS(010)", "family": "metals on semiconductors and insulators", "design": {"substrate": "InS", "film": "ZrGe2", "fit": 1}, "method": "One abrupt interface between two stoichiometric slabs in vacuum, at 0 K, with the film strained to the substrate. Indices are on the axes of each space group's standard setting. Each crystal was relaxed beforehand in r²SCAN+rVV10 in VASP. The learned potential PET-MAD ranked its faces and endings, and with D3 chose the arrangement, and but for magnetic metals and some other magnets set the film's thinning and inner displacements and each slab's far face, which DFT holds as they are. r²SCAN+rVV10 in our DFT code (PAW, 480 eV, dipole correction) relaxed up to 6 Å on each side of the interface, and the same atoms of each slab alone, for up to three pairs of endings. The values are those of the pair with the highest work of separation less the cost of its two cuts, which is the potential's less what the bare slabs gain in DFT. Band edges are those of the unstrained bulk crystals in HSE06, plus any spin–orbit shift from r²SCAN in VASP, lined up by the atoms' potentials in each slab's middle, and followed to the interface along any field there.", "check_against_measurements": {"summary": "The barriers were compared with published measurements on 249 pairs, whatever face was measured and with a pair's two barriers related by its measured gap, and were 0.45 eV off for electrons and 0.53 for holes (root mean square), with the largest misses on wide gaps. Their differences between two substrates under one metal beat predicting none, though for electrons only narrowly without the gaps of over 5 eV, but those between two metals on one substrate didn't: they were 0.44 eV off against 0.38, though 70% of those measured at 0.2 eV or more had the right sign. The works were compared with those of 62 pairs, mostly from liquid drops on ceramics or glass and then raised by 28% (the median by which the solid metals' calculated surface energies exceed their liquids' measured surface tensions), and were 0.76 J/m² too high on average, most of all on nitrides, SiC and diamond, and their differences were worse than predicting none (1.04 against 0.54 J/m²). The dipole is unchecked. Where two metals' barriers were calculated to differ by 0.65 eV or more, the measured difference was typically a third of that, so a ranking of metals is the calculation's, and may not hold in real contacts. The 25 electron barriers that were calculated at 0.6 eV or less, with 1.5 eV or more for holes, were 0.5 eV too low on average. About a fifth of the library was added after this comparison: most of its magnets, ordered alloys and semimetals, every crystal of over 24 atoms, and those with Pr, Nd or a noble gas. Eleven electron barriers with those metals, seven of them Cr's, were then 0.77 eV off, or 0.43 without Cr on BN, which was 2.2 eV too low. Three more were stopped unfinished.", "properties": {"electron barrier": {"bar": "missed, with an error in a change of substrate of 0.63 eV, against a bar of 0.40 and 1.31 for predicting no change", "least_change_taken_as_resolved": "0.65 eV"}, "hole barrier": {"bar": "missed, with an error in a change of substrate of 0.80 eV, against a bar of 0.40 and 1.71 for predicting no change", "least_change_taken_as_resolved": "0.8 eV"}}, "failed": {"a barrier's change between two metals on one substrate": "an error of 0.44 eV, against a bar of 0.40 and 0.38 for predicting no change", "work of separation": "an error in a change of 1.04 J/m², against a bar of 0.45 and 0.54 for predicting no change"}}, "known_limit": "Against measurements of liquid metals on crystals with a gap, this method's works of separation did worse than predicting no change. They are those of ideal, clean faces, and can be many times the measured ones, above all on diamond, SiC and nitrides.", "warnings": ["Nothing tests how far the two crystals would react in time, or whether this interface could be grown. Other faces, endings or oxygen contents can give very different values."], "caution": "Some of these results are doubtful; see the notes after them.", "substrate": {"formula": "InS", "space_group": "Pnnm", "lattice_lengths_A": [4.488, 10.7, 3.954], "face": "(010)", "cells_in_the_ending": 1, "outer_planes_before_relaxing": "S, In at 0.4 Å, In at 2.9 Å", "on_the_relaxed_bare_face": "each element's outermost atom lies at a depth of 0.0 Å for S and 1.0 Å for In", "hse06_gap_eV": 1.89, "r2scan_rvv10_gap_without_spin_orbit_coupling_eV": 1.48, "spin_orbit_coupling_included": true, "bare_ionisation_energy_eV": 7.08, "bare_electron_affinity_eV": 5.19}, "film": {"formula": "ZrGe2", "space_group": "Cmcm", "lattice_lengths_A": [3.81, 15.131, 3.762], "face": "(010)", "cells_in_the_ending": 1, "outer_planes_before_relaxing": "Zr, Ge at 0.7 Å, Ge at 2.5 Å", "on_the_relaxed_bare_face": "each element's outermost atom lies at a depth of 0.0 Å for Ge and 0.1 Å for Zr", "note": "The lattice lengths are the unstrained crystal's, and the bare levels the strained film's.", "bare_work_function_eV": 3.65}, "fit": "5 cells of ZrGe₂(010) on 4 of InS(010), with [100] along [001], in 71.0 Å² and 140 atoms; the film is strained by +3.8% and −4.6% in the plane and +0.5% along its normal", "values": {"electron_barrier_eV": 0.95, "hole_barrier_eV": 0.94, "work_of_separation_J_per_m2": 2.11, "shortest_distance_across_A": 2.47, "interface_dipole_eV": -2.49}, "standard_errors": {}, "definitions": {"electron_barrier_eV": "The substrate's conduction edge less the Fermi level.", "hole_barrier_eV": "The Fermi level less the substrate's valence edge.", "work_of_separation_J_per_m2": "The energy to part the interface into two relaxed slabs, with the film still strained.", "shortest_distance_across_A": "The shortest distance between an atom of the substrate and one of the film.", "interface_dipole_eV": "How far joining raises the film's levels against the substrate's, from where a common vacuum level puts them."}, "search": ["the learned potential PET-MAD, with D3's dispersion, relaxed 30 placings of 3 pairs of endings, and has a work of separation of 1.83 J/m² for this one", "InS ends, before relaxing and in one cell of its face, in S, In at 0.4 Å, In at 2.9 Å", "ZrGe₂ ends, before relaxing and in one cell of its face, in Zr, Ge at 0.7 Å, Ge at 2.5 Å"], "other_endings": ["in the same DFT with ZrGe₂ ending in Ge, Zr at 0.7 Å, Ge₂ at 2.9 Å, which ranks 0.74 J/m² behind: electron barrier 0.92 eV, hole barrier 0.97 eV, dipole −1.79 eV and work of separation 1.22 J/m², with a bare work function of 4.31 eV for ZrGe₂ and Ge–S nearest across (its joined cell's furthest atom, of In, moved 0.79 Å; less sure, for a rearranged bare slab)", "in the same DFT with ZrGe₂ ending in Ge₂, Zr at 2.2 Å, Ge at 2.9 Å, which ranks 0.90 J/m² behind: electron barrier 0.62 eV, hole barrier 1.27 eV, dipole −0.57 eV and work of separation 1.18 J/m², with a bare work function of 5.24 eV for ZrGe₂ and Ge–S nearest across (its joined cell's furthest atom, of S, moved 1.12 Å; less sure, for a rearranged bare slab)"], "bonding": "shortest distance across 2.47 Å (Zr–S, the film's atom first); contacts within 1.17 times their covalent radii and 0.7 Å of both atoms' shortest: Zr–S 11.3 per nm² at 2.47–2.91 Å, Ge–In 1.4 per nm² at 2.93 Å, Zr–In 11.3 per nm² at 3.16–3.25 Å", "structure": {"cell_A": [[3.954, 0.0, 0.0], [0.0, 17.951, 0.0], [0.0, 0.0, 53.76]], "symbols": "S In In S S In In S S In In S S In In S S In In S S In In S S In In S S In In S S In In S S In In S S In In S S In In S S In In S S In In S S In In S S In In S S In In S S In In S S In In S S In In S Ge Ge Zr Ge Ge Zr Ge Ge Zr Ge Ge Zr Ge Ge Zr Ge Ge Zr Ge Ge Zr Ge Ge Zr Ge Ge Zr Ge Ge Zr Ge Ge Zr Ge Ge Zr Ge Ge Zr Ge Ge Zr Ge Ge Zr Ge Ge Zr Ge Ge Zr Ge Ge Zr Ge Ge Zr Ge Ge Zr", "substrate_atoms": 80, "positions_from_the_learned_potential_A": [[1.96, 1.84, 6.65], [3.94, 0.79, 7.64], [0.0, 3.92, 10.07], [1.98, 2.33, 10.4], [0.0, 0.08, 12.5], [1.98, 1.68, 12.86], [1.98, 2.8, 15.41], [0.0, 4.4, 15.77], [1.98, 2.16, 17.85], [0.0, 0.56, 18.21], [0.0, 3.93, 20.76], [1.98, 2.33, 21.12], [0.0, 0.08, 23.2], [1.98, 1.68, 23.56], [1.98, 2.8, 26.11], [0.0, 4.4, 26.47], [1.98, 2.19, 28.52], [3.95, 0.59, 28.86], [0.01, 4.07, 31.54], [1.99, 2.2, 32.0], [1.96, 6.33, 6.65], [3.94, 5.27, 7.64], [0.0, 8.41, 10.07], [1.98, 6.82, 10.4], [0.0, 4.57, 12.5], [1.98, 6.17, 12.86], [1.98, 7.29, 15.41], [0.0, 8.89, 15.77], [1.98, 6.65, 17.85], [0.0, 5.05, 18.21], [0.0, 8.42, 20.76], [1.98, 6.82, 21.12], [0.0, 4.57, 23.2], [1.98, 6.17, 23.56], [1.98, 7.29, 26.11], [0.0, 8.89, 26.47], [1.98, 6.6, 28.56], [3.95, 4.97, 28.9], [0.0, 8.11, 31.53], [1.98, 6.2, 31.99], [1.96, 10.81, 6.65], [3.94, 9.76, 7.64], [0.0, 12.9, 10.07], [1.98, 11.3, 10.4], [0.0, 9.06, 12.5], [1.98, 10.66, 12.86], [1.98, 11.78, 15.41], [0.0, 13.38, 15.77], [1.98, 11.13, 17.85], [0.0, 9.54, 18.21], [0.0, 12.9, 20.76], [1.98, 11.3, 21.12], [0.0, 9.06, 23.2], [1.98, 10.66, 23.56], [1.98, 11.78, 26.11], [0.0, 13.38, 26.47], [1.97, 11.07, 28.63], [3.95, 9.45, 28.95], [0.01, 13.96, 31.64], [1.98, 12.4, 32.19], [1.96, 15.3, 6.65], [3.94, 14.25, 7.64], [0.0, 17.39, 10.07], [1.98, 15.79, 10.4], [0.0, 13.55, 12.5], [1.98, 15.15, 12.86], [1.98, 16.27, 15.41], [0.0, 17.87, 15.77], [1.98, 15.62, 17.85], [0.0, 14.02, 18.21], [0.0, 17.39, 20.76], [1.98, 15.79, 21.12], [0.0, 13.55, 23.2], [1.98, 15.15, 23.56], [1.98, 16.27, 26.11], [0.0, 17.87, 26.47], [1.98, 15.72, 28.53], [3.95, 14.13, 28.88], [0.01, 0.12, 31.55], [1.99, 16.4, 32.05], [0.01, 0.42, 47.11], [1.99, 2.22, 47.03], [0.01, 2.22, 44.75], [1.99, 0.42, 44.26], [1.99, 2.21, 42.4], [0.02, 0.42, 41.68], [1.99, 0.42, 39.51], [0.02, 2.21, 39.47], [1.99, 2.21, 37.29], [0.02, 0.42, 36.51], [0.01, 2.22, 34.77], [1.99, 0.39, 34.0], [0.01, 4.01, 47.11], [1.99, 5.81, 47.03], [0.01, 5.81, 44.75], [1.99, 4.01, 44.26], [1.99, 5.81, 42.4], [0.02, 4.01, 41.68], [1.99, 4.01, 39.51], [0.02, 5.8, 39.47], [1.99, 5.84, 37.29], [0.02, 4.01, 36.6], [0.01, 5.76, 34.82], [1.99, 4.01, 33.95], [0.01, 7.6, 47.11], [1.99, 9.4, 47.03], [0.01, 9.4, 44.75], [1.99, 7.6, 44.26], [1.99, 9.4, 42.4], [0.02, 7.6, 41.68], [1.99, 7.6, 39.51], [0.02, 9.39, 39.47], [1.99, 9.37, 37.37], [0.02, 7.74, 36.36], [0.01, 9.39, 34.01], [1.99, 7.57, 34.18], [0.01, 11.2, 47.11], [1.99, 12.99, 47.03], [0.01, 12.99, 44.75], [1.99, 11.19, 44.26], [1.99, 12.99, 42.4], [0.02, 11.19, 41.68], [1.99, 11.19, 39.51], [0.02, 12.98, 39.47], [1.99, 12.96, 37.33], [0.02, 11.05, 36.51], [0.01, 12.99, 34.93], [1.99, 11.18, 34.38], [0.01, 14.79, 47.11], [1.99, 16.58, 47.03], [0.01, 16.58, 44.75], [1.99, 14.78, 44.26], [1.99, 16.58, 42.4], [0.02, 14.78, 41.68], [1.99, 14.78, 39.51], [0.02, 16.57, 39.47], [1.99, 16.58, 37.3], [0.02, 14.79, 36.65], [0.01, 16.52, 34.79], [1.99, 14.7, 34.02]], "relaxed_positions_A": [[1.96, 1.84, 6.65], [3.94, 0.79, 7.64], [0.0, 3.92, 10.07], [1.98, 2.33, 10.4], [0.0, 0.08, 12.5], [1.98, 1.68, 12.86], [1.98, 2.8, 15.41], [0.0, 4.4, 15.77], [1.98, 2.16, 17.85], [0.0, 0.56, 18.21], [0.0, 3.93, 20.76], [1.98, 2.33, 21.12], [0.0, 0.08, 23.2], [1.98, 1.68, 23.56], [1.98, 2.8, 26.11], [0.0, 4.4, 26.47], [1.98, 2.18, 28.53], [3.96, 0.57, 28.86], [0.0, 4.04, 31.51], [1.98, 2.07, 32.02], [1.96, 6.33, 6.65], [3.94, 5.27, 7.64], [0.0, 8.41, 10.07], [1.98, 6.82, 10.4], [0.0, 4.57, 12.5], [1.98, 6.17, 12.86], [1.98, 7.29, 15.41], [0.0, 8.89, 15.77], [1.98, 6.65, 17.85], [0.0, 5.05, 18.21], [0.0, 8.42, 20.76], [1.98, 6.82, 21.12], [0.0, 4.57, 23.2], [1.98, 6.17, 23.56], [1.98, 7.29, 26.11], [0.0, 8.89, 26.47], [1.98, 6.62, 28.58], [3.95, 4.98, 28.89], [0.0, 8.42, 31.71], [1.98, 5.78, 32.09], [1.96, 10.81, 6.65], [3.94, 9.76, 7.64], [0.0, 12.9, 10.07], [1.98, 11.3, 10.4], [0.0, 9.06, 12.5], [1.98, 10.66, 12.86], [1.98, 11.78, 15.41], [0.0, 13.38, 15.77], [1.98, 11.13, 17.85], [0.0, 9.54, 18.21], [0.0, 12.9, 20.76], [1.98, 11.3, 21.12], [0.0, 9.06, 23.2], [1.98, 10.66, 23.56], [1.98, 11.78, 26.11], [0.0, 13.38, 26.47], [1.98, 11.12, 28.59], [3.95, 9.49, 28.98], [0.01, 13.96, 31.63], [1.98, 12.35, 32.18], [1.96, 15.3, 6.65], [3.94, 14.25, 7.64], [0.0, 17.39, 10.07], [1.98, 15.79, 10.4], [0.0, 13.55, 12.5], [1.98, 15.15, 12.86], [1.98, 16.27, 15.41], [0.0, 17.87, 15.77], [1.98, 15.62, 17.85], [0.0, 14.02, 18.21], [0.0, 17.39, 20.76], [1.98, 15.79, 21.12], [0.0, 13.55, 23.2], [1.98, 15.15, 23.56], [1.98, 16.27, 26.11], [0.0, 17.87, 26.47], [1.98, 15.72, 28.53], [3.95, 14.11, 28.87], [0.01, 0.07, 31.56], [1.98, 16.29, 32.04], [0.01, 0.3, 47.1], [1.98, 2.09, 47.03], [0.0, 2.09, 44.75], [1.98, 0.29, 44.26], [1.98, 2.09, 42.4], [0.01, 0.29, 41.68], [1.98, 0.29, 39.51], [0.01, 2.08, 39.47], [1.98, 2.08, 37.29], [0.01, 0.29, 36.5], [0.01, 2.08, 34.72], [1.98, 0.26, 34.02], [0.01, 3.89, 47.1], [1.98, 5.68, 47.03], [0.0, 5.68, 44.75], [1.98, 3.88, 44.26], [1.98, 5.68, 42.4], [0.01, 3.88, 41.68], [1.98, 3.88, 39.51], [0.01, 5.67, 39.47], [1.98, 5.69, 37.27], [0.01, 3.86, 36.53], [0.01, 5.64, 34.78], [1.98, 3.85, 34.01], [0.01, 7.48, 47.1], [1.98, 9.27, 47.03], [0.0, 9.27, 44.75], [1.98, 7.47, 44.26], [1.98, 9.27, 42.4], [0.01, 7.47, 41.68], [1.98, 7.47, 39.51], [0.01, 9.26, 39.47], [1.98, 9.25, 37.33], [0.01, 7.51, 36.47], [0.01, 9.25, 34.51], [1.98, 7.4, 34.08], [0.01, 11.07, 47.1], [1.98, 12.86, 47.03], [0.0, 12.86, 44.75], [1.98, 11.06, 44.26], [1.98, 12.86, 42.4], [0.01, 11.06, 41.68], [1.98, 11.06, 39.51], [0.01, 12.85, 39.47], [1.98, 12.84, 37.31], [0.01, 10.99, 36.57], [0.01, 12.87, 34.88], [1.98, 11.08, 34.3], [0.01, 14.66, 47.1], [1.98, 16.45, 47.03], [0.0, 16.45, 44.75], [1.98, 14.65, 44.26], [1.98, 16.45, 42.4], [0.01, 14.65, 41.68], [1.98, 14.65, 39.51], [0.01, 16.45, 39.47], [1.98, 16.45, 37.3], [0.01, 14.66, 36.61], [0.01, 16.4, 34.75], [1.98, 14.6, 34.01]], "largest_force_eV_per_A": 0.034}, "notes_on_the_results": {"warnings": ["Alone, the slab of InS has rearranged, moving an atom of In by 1.4 Å. Its bare levels are that slab's, and the work is measured against it."]}, "run_times": ["structure search with the learned potential PET-MAD and D3 (140 atoms): 216 s on 16 vCPUs (Intel Xeon).", "r²SCAN+rVV10 potentials and edges of a bulk crystal in our DFT code (8 atoms): 10 s on 16 vCPUs (Intel Xeon).", "HSE06 band edges of a bulk crystal in our DFT code (8 atoms): 8 s on 16 vCPUs (AMD EPYC).", "r²SCAN+rVV10 relaxation of a slab in our DFT code, 7 runs (60 to 140 atoms): 100 to 1,328 s each on 16 vCPUs (AMD EPYC, Intel Xeon).", "r²SCAN+rVV10 single point of a slab in our DFT code, 3 runs (140 atoms): 186 to 195 s each on 60 vCPUs (AMD EPYC).", "r²SCAN+rVV10 single point of a slab in our DFT code, 4 runs (60 to 80 atoms): 54 to 83 s each on 16 vCPUs (AMD EPYC, Intel Xeon)."]}